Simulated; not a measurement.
{"formula": "Ba2SnS5", "space_group": "P2_1/c", "property": "band gap", "method": {"name": "HSE06, without phonons or spin–orbit coupling, but for the values that name the coupling", "program": "dft", "known_error": "In our tests on 150 semiconductors to which it gave 1 to 4 eV, HSE06 missed the measured gap by 0.3 eV on average, and was up to about 1 eV too narrow in ionic ones."}, "notes": ["HSE06's band edges were sought on its k-mesh, at points where the ground state's bands lie at or near their edges, and where its own levels pointed to a narrower gap. So a place that symmetry doesn't fix is usually taken from those bands, and is only rough.", "The change that spin–orbit coupling makes to the gap is from HSE06 made self-consistent with it.", "Coordinates of k are in the reciprocal axes of the conventional cell."], "structure": {"cell": {"a": 9.061, "b": 8.455, "c": 12.246, "beta": 113.5}, "sites": [["Ba", "4e", 0.0344, 0.1331, 0.348], ["Ba", "4e", 0.4155, 0.136, 0.1744], ["Sn", "4e", 0.3398, 0.7082, 0.985], ["S", "4e", 0.0506, 0.2502, 0.1018], ["S", "4e", 0.133, 0.5802, 0.4405], ["S", "4e", 0.2694, 0.627, 0.784], ["S", "4e", 0.2838, 0.5107, 0.101], ["S", "4e", 0.4038, 0.1765, 0.9047]], "relaxed_in": "r²SCAN+rVV10", "starting_structure": "a guess, made by putting other elements into another crystal's structure, and relaxing or resizing it with learned potentials"}, "values": {"band_gap_eV": 3.0, "gap_type": "indirect", "valence_top_at": "zone-boundary point k = (0.5, 0, 0)", "conduction_bottom_at": "near k = (0.42, 0, −0.36)", "least_direct_gap_eV": 3.05, "least_direct_gap_at": "near k = (0.42, 0, −0.26)", "band_gap_with_spin_orbit_eV": 2.99, "least_direct_gap_with_spin_orbit_eV": 3.04}, "measured": ["Measured on Ba2SnS5 (orthorhombic): band gap 2.38 eV."], "ground_state": {"method": "r²SCAN+rVV10", "program": "dft", "energy_above_hull_meV_per_atom": 0, "band_gap_eV": 2.28, "band_gap_with_spin_orbit_eV": 2.28, "magnetic_order": "none"}, "notes_on_the_results": {"notes": ["At their nearest, the two edges' k-points lie 0.23 Å⁻¹ apart."]}, "run_times": {"this_property": ["HSE06 single point with band energies, 2 runs (32 atoms): 28 s (6 k-points, bands at 3 k-points) and 54 s (12 k-points, bands at 9 k-points) on 32 vCPUs (AMD EPYC).", "HSE06+SOC single point with band energies (32 atoms, 6 k-points, bands at 3 k-points): 9.4 min on 32 vCPUs (Intel Xeon).", "Together these used 5.7 vCPU-hours."]}}